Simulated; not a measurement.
{"material": "P4/nmm SrTiN₂(001) on Fd-3m La₂Sn₂O₇(100)", "family": "junctions of semiconductors and insulators", "design": {"substrate": "La2Sn2O7", "film": "SrTiN2", "fit": 1}, "method": "One abrupt interface between two stoichiometric slabs in vacuum, at 0 K, with the film strained to the substrate. Indices are on the axes of each space group's standard setting. Each crystal was relaxed beforehand in r²SCAN+rVV10 in VASP. The learned potential PET-MAD ranked its faces and endings, and with D3 chose the arrangement, and but for magnetic metals and some other magnets set the film's thinning and inner displacements and each slab's far face, which DFT holds as they are. r²SCAN+rVV10 in our DFT code (PAW, 480 eV, dipole correction) relaxed up to 6 Å on each side of the interface, and the same atoms of each slab alone, for up to three pairs of endings. The values are those of the pair with the highest work of separation less the cost of its two cuts, which is the potential's less what the bare slabs gain in DFT. That pair's bare substrate is then looked up in a table, made once beforehand, of the slabs that this library's calculations relaxed for the same cut of that face. The lowest in the same cell and on the same k-mesh is taken, unless one on another mesh, or in a smaller cell that tiles this one, is clearly lower. Any with more paired anions is passed over. The table's slab is run as it stands, in this cell and on this k-mesh, and here it's 0.39 J/m² lower than the search's own. So the work of separation, the substrate's bare levels and the dipole are that slab's. The bare film is the search's own, and may not be its lowest. The field that carries the joined cell's band edges to the interface is still fitted with the search's own slab. Band edges are those of the unstrained bulk crystals in HSE06, plus any spin–orbit shift, lined up by the atoms' potentials in each slab's middle, and followed to the interface along any field there. The spin–orbit shifts of La₂Sn₂O₇ and SrTiN₂ are from r²SCAN in VASP.", "check_against_measurements": {"summary": "The valence offsets were compared with published measurements on 103 pairs, whatever face was measured, and the conduction offsets on 40, many of them derived from measured gaps. They were 0.91 and 0.93 eV off (root mean square). Half of the valence offsets were within 0.38 eV, but 19 missed by over 1 eV, and the worst by 3.9 eV. Sorted afterwards, those with a face that is said to be made neutral by a partly filled plane, or with a warning of a field, did no better than predicting no change, and those with a gap of over 6 eV were about 1.2 eV off. The work and the dipole are unchecked. About a fifth of the library was added after this comparison: most of its magnets, ordered alloys and semimetals, every crystal of over 24 atoms, and those with Pr, Nd or a noble gas.", "properties": {"valence offset": {"bar": "missed, with a mean error in a change of 0.92 eV, against a bar of 0.35 and 1.76 for predicting no change", "least_change_taken_as_resolved": "0.95 eV"}, "conduction offset": {"bar": "missed, with a mean error in a change of 0.70 eV, against a bar of 0.35 and 1.42 for predicting no change", "least_change_taken_as_resolved": "0.95 eV"}}}, "known_limit": "Our DFT code often warns that a k-mesh, which is shifted off Γ, lacks the crystal's symmetry. For 107 bulk crystals with that warning, the HSE06 gaps were within 0.1 eV of VASP's. Its effect on the slabs is untested.", "warnings": ["Nothing tests how far the two crystals would react in time, or whether this interface could be grown. Other faces, endings or oxygen contents can give very different values."], "caution": "Some of these results are doubtful; see the notes after them.", "substrate": {"formula": "La2Sn2O7", "space_group": "Fd-3m", "lattice_lengths_A": [10.705, 10.705, 10.705], "face": "(100)", "cells_in_the_ending": 1, "outer_planes_before_relaxing": "LaSn, O at 0.9 Å, O₅ at 1.3 Å, O at 1.8 Å (the cut goes through a plane of La₂Sn₂, and leaves it partly filled, with LaSn)", "on_the_relaxed_bare_face": "each element's outermost atom lies at a depth of 0.0 Å for O, 1.1 Å for La and 1.5 Å for Sn", "hse06_gap_eV": 4.44, "r2scan_rvv10_gap_without_spin_orbit_coupling_eV": 3.54, "spin_orbit_coupling_included": true, "bare_ionisation_energy_eV": null, "bare_electron_affinity_eV": null}, "film": {"formula": "SrTiN2", "space_group": "P4/nmm", "lattice_lengths_A": [3.877, 3.877, 7.692], "face": "(001)", "cells_in_the_ending": 1, "outer_planes_before_relaxing": "SrN, Ti at 1.9 Å, N₂ at 2.6 Å", "on_the_relaxed_bare_face": "each element's outermost atom lies at a depth of 0.0 Å for Sr, 0.2 Å for N and 2.0 Å for Ti", "note": "The lattice lengths are the unstrained crystal's, and the bare levels the strained film's.", "hse06_gap_eV": 1.92, "r2scan_rvv10_gap_without_spin_orbit_coupling_eV": 1.15, "spin_orbit_coupling_included": true, "bare_ionisation_energy_eV": 2.96, "bare_electron_affinity_eV": 1.05}, "fit": "4 cells of SrTiN₂(001) on 1 of La₂Sn₂O₇(100), with [010] along [011], in 57.3 Å² and 173 atoms; the film is strained by −2.4% and −2.4% in the plane and +2.2% along its normal", "values": {"valence_offset_eV": 1.71, "conduction_offset_eV": -0.82, "work_of_separation_J_per_m2": 1.1, "shortest_distance_across_A": 2.07, "interface_dipole_eV": null, "alignment": "straddling (type I), with the lower conduction edge in SrTiN₂ and the higher valence edge in SrTiN₂"}, "standard_errors": {"valence_offset_eV": 0.18, "conduction_offset_eV": 0.18, "work_of_separation_J_per_m2": 0.02, "shortest_distance_across_A": 0.03, "interface_dipole_eV": null}, "definitions": {"valence_offset_eV": "The film's valence edge less the substrate's.", "conduction_offset_eV": "The film's conduction edge less the substrate's.", "work_of_separation_J_per_m2": "The energy to part the interface into two relaxed slabs, with the film still strained.", "shortest_distance_across_A": "The shortest distance between an atom of the substrate and one of the film.", "interface_dipole_eV": "How far joining raises the film's levels against the substrate's, from where a common vacuum level puts them.", "standard_errors": "Rough allowances for tied endings or joined cells, a field in a slab, charge in r²SCAN's bands or a semimetal's gap on the k-mesh. They aren't statistical, and leave out the method's own error."}, "search": ["the learned potential PET-MAD, with D3's dispersion, relaxed 30 placings of 3 pairs of endings, and has a work of separation of 1.51 J/m² for this one, against its own bare slabs", "La₂Sn₂O₇ ends, before relaxing and in one cell of its face, in LaSn, O at 0.9 Å, O₅ at 1.3 Å, O at 1.8 Å (the cut goes through a plane of La₂Sn₂, and leaves it partly filled, with LaSn)", "SrTiN₂ ends, before relaxing and in one cell of its face, in SrN, Ti at 1.9 Å, N₂ at 2.6 Å"], "other_endings": ["with La₂Sn₂O₇ ending in O, LaSn at 1.3 Å, O at 2.2 Å, O₄ at 2.7 Å (the cut goes through a plane of O₅, and leaves it partly filled, with O), the search's own cells rank 0.22 J/m² behind in the same DFT, and that pair was taken no further", "with La₂Sn₂O₇ ending in O₂, LaSn at 1.3 Å, O at 2.2 Å, O₃ at 2.7 Å (the cut goes through a plane of O₅, and leaves it partly filled, with O₂), the search's own cells rank 0.64 J/m² behind in the same DFT, and that pair was taken no further", "another pair of endings ties with the first, in this ranking or in the potential's alone, so its values could have come first"], "bonding": "shortest distance across 2.07 Å (N–Sn, the film's atom first); contacts within 1.17 times their covalent radii and 0.7 Å of both atoms' shortest: N–Sn 1.7 per nm² at 2.07 Å, N–La 1.7 per nm² at 2.51 Å, Sr–O 10.5 per nm² at 2.71–2.97 Å", "structure": {"cell_A": [[7.569, 0.0, 0.0], [0.0, 7.569, 0.0], [0.0, 0.0, 56.0]], "symbols": "La Sn O O O O O O O La La Sn Sn O O O O O O O La La Sn Sn O O O O O O O La La Sn Sn O O O O O O O La La Sn Sn O O O O O O O La La Sn Sn O O O O O O O La La Sn Sn O O O O O O O La Sn Sr N Ti N N Ti N Sr Sr N Ti N N Ti N Sr Sr N Ti N N Ti N Sr Sr N Ti N N Ti N Sr Sr N Ti N N Ti N Sr Sr N Ti N N Ti N Sr Sr N Ti N N Ti N Sr Sr N Ti N N Ti N Sr Sr N Ti N N Ti N Sr Sr N Ti N N Ti N Sr Sr N Ti N N Ti N Sr Sr N Ti N N Ti N Sr", "substrate_atoms": 77, "positions_from_the_learned_potential_A": [[7.56, 5.15, 7.4], [3.79, 1.86, 7.37], [3.79, 7.56, 7.93], [7.57, 7.23, 8.16], [5.38, 2.33, 8.41], [2.0, 5.3, 8.45], [5.57, 5.29, 8.45], [2.19, 2.33, 8.41], [7.57, 3.7, 9.2], [5.71, 7.5, 9.5], [1.86, 7.49, 9.49], [1.9, 3.81, 9.84], [5.67, 3.8, 9.84], [3.78, 3.8, 10.64], [3.78, 7.56, 10.96], [5.98, 5.35, 11.16], [1.6, 2.23, 11.13], [5.97, 2.23, 11.13], [1.59, 5.35, 11.16], [7.57, 0.0, 11.52], [3.78, 1.86, 12.36], [3.78, 5.72, 12.38], [7.57, 5.7, 12.42], [7.57, 1.88, 12.39], [0.0, 3.78, 13.28], [3.78, 3.78, 13.76], [1.55, 6.02, 13.76], [6.02, 1.55, 13.76], [1.55, 1.55, 13.76], [6.02, 6.02, 13.76], [3.78, 0.0, 14.23], [1.89, 3.78, 15.09], [5.68, 3.78, 15.09], [5.68, 0.0, 15.09], [1.89, 0.0, 15.09], [0.0, 7.57, 15.95], [7.57, 3.78, 16.43], [2.23, 1.55, 16.43], [5.34, 6.02, 16.43], [2.23, 6.02, 16.43], [5.34, 1.55, 16.43], [3.78, 3.78, 16.91], [0.0, 5.68, 17.77], [0.0, 1.89, 17.77], [3.78, 1.89, 17.77], [3.78, 5.68, 17.77], [3.78, 0.0, 18.63], [0.0, 7.57, 19.11], [5.34, 2.23, 19.11], [2.23, 5.34, 19.11], [5.34, 5.34, 19.11], [2.23, 2.23, 19.11], [0.0, 3.78, 19.59], [5.62, 7.57, 20.39], [1.95, 0.0, 20.43], [1.89, 3.78, 20.47], [5.66, 3.78, 20.41], [3.78, 3.79, 21.35], [3.81, 0.01, 21.89], [5.96, 5.39, 21.68], [1.61, 2.15, 21.8], [5.96, 2.18, 21.69], [1.62, 5.42, 21.79], [0.03, 7.57, 22.24], [3.87, 1.98, 23.19], [3.88, 5.62, 23.2], [7.53, 5.7, 22.98], [7.51, 1.85, 22.99], [0.13, 3.78, 23.4], [4.05, 3.81, 24.88], [1.07, 5.83, 24.83], [5.92, 1.77, 24.34], [1.01, 1.69, 24.87], [5.95, 5.83, 24.32], [3.57, 0.03, 24.91], [6.36, 3.8, 25.25], [1.71, 7.55, 25.47], [5.74, 3.74, 48.63], [3.85, 1.85, 48.41], [3.84, 1.85, 46.58], [3.84, 3.74, 45.89], [5.73, 1.85, 45.89], [5.73, 3.74, 45.21], [5.73, 3.74, 43.37], [3.84, 1.85, 43.23], [5.73, 3.74, 40.73], [3.84, 1.85, 40.58], [3.84, 1.85, 38.74], [3.84, 3.74, 38.04], [5.73, 1.85, 38.05], [5.73, 3.74, 37.35], [5.73, 3.74, 35.51], [3.84, 1.85, 35.36], [5.73, 3.74, 32.87], [3.84, 1.85, 32.72], [3.83, 1.85, 30.88], [3.84, 3.74, 30.27], [5.73, 1.85, 30.25], [5.7, 3.74, 29.54], [5.75, 3.73, 27.7], [3.94, 1.86, 26.95], [1.96, 3.74, 48.63], [0.06, 1.85, 48.41], [0.06, 1.85, 46.58], [0.05, 3.74, 45.89], [1.95, 1.85, 45.89], [1.95, 3.74, 45.21], [1.95, 3.74, 43.37], [0.06, 1.85, 43.23], [1.95, 3.74, 40.73], [0.05, 1.85, 40.58], [0.05, 1.85, 38.74], [0.06, 3.74, 38.04], [1.95, 1.85, 38.05], [1.95, 3.74, 37.35], [1.95, 3.74, 35.51], [0.06, 1.85, 35.36], [1.95, 3.74, 32.87], [0.05, 1.85, 32.72], [0.06, 1.84, 30.88], [0.05, 3.74, 30.2], [1.94, 1.82, 30.17], [1.98, 3.74, 29.49], [1.92, 3.74, 27.71], [0.06, 1.84, 27.58], [5.74, 7.53, 48.63], [3.85, 5.63, 48.41], [3.84, 5.63, 46.58], [3.84, 7.53, 45.89], [5.73, 5.63, 45.89], [5.73, 7.53, 45.21], [5.73, 7.52, 43.37], [3.84, 5.63, 43.23], [5.73, 7.52, 40.73], [3.84, 5.63, 40.58], [3.84, 5.63, 38.74], [3.84, 7.52, 38.04], [5.73, 5.63, 38.05], [5.73, 7.52, 37.35], [5.73, 7.52, 35.51], [3.84, 5.63, 35.36], [5.73, 7.52, 32.87], [3.84, 5.63, 32.72], [3.83, 5.63, 30.88], [3.8, 7.53, 30.25], [5.73, 5.63, 30.25], [5.68, 7.53, 29.51], [5.71, 7.52, 27.73], [3.86, 5.53, 26.98], [1.96, 7.53, 48.63], [0.06, 5.63, 48.41], [0.06, 5.63, 46.58], [0.05, 7.53, 45.89], [1.95, 5.63, 45.89], [1.95, 7.53, 45.21], [1.95, 7.52, 43.37], [0.06, 5.63, 43.23], [1.95, 7.52, 40.73], [0.05, 5.63, 40.58], [0.05, 5.63, 38.74], [0.06, 7.52, 38.04], [1.95, 5.63, 38.05], [1.95, 7.52, 37.35], [1.95, 7.52, 35.51], [0.06, 5.63, 35.36], [1.95, 7.52, 32.87], [0.05, 5.63, 32.72], [0.06, 5.64, 30.88], [0.08, 7.52, 30.1], [1.94, 5.66, 30.15], [2.0, 7.53, 29.46], [1.92, 7.53, 27.53], [0.05, 5.66, 27.63]], "relaxed_positions_A": [[7.56, 5.15, 7.4], [3.79, 1.86, 7.37], [3.79, 7.56, 7.93], [7.57, 7.23, 8.16], [5.38, 2.33, 8.41], [2.0, 5.3, 8.45], [5.57, 5.29, 8.45], [2.19, 2.33, 8.41], [7.57, 3.7, 9.2], [5.71, 7.5, 9.5], [1.86, 7.49, 9.49], [1.9, 3.81, 9.84], [5.67, 3.8, 9.84], [3.78, 3.8, 10.64], [3.78, 7.56, 10.96], [5.98, 5.35, 11.16], [1.6, 2.23, 11.13], [5.97, 2.23, 11.13], [1.59, 5.35, 11.16], [7.57, 0.0, 11.52], [3.78, 1.86, 12.36], [3.78, 5.72, 12.38], [7.57, 5.7, 12.42], [7.57, 1.88, 12.39], [0.0, 3.78, 13.28], [3.78, 3.78, 13.76], [1.55, 6.02, 13.76], [6.02, 1.55, 13.76], [1.55, 1.55, 13.76], [6.02, 6.02, 13.76], [3.78, 0.0, 14.23], [1.89, 3.78, 15.09], [5.68, 3.78, 15.09], [5.68, 0.0, 15.09], [1.89, 0.0, 15.09], [0.0, 7.57, 15.95], [7.57, 3.78, 16.43], [2.23, 1.55, 16.43], [5.34, 6.02, 16.43], [2.23, 6.02, 16.43], [5.34, 1.55, 16.43], [3.78, 3.78, 16.91], [0.0, 5.68, 17.77], [0.0, 1.89, 17.77], [3.78, 1.89, 17.77], [3.78, 5.68, 17.77], [3.78, 0.0, 18.63], [0.0, 7.57, 19.11], [5.34, 2.23, 19.11], [2.23, 5.34, 19.11], [5.34, 5.34, 19.11], [2.23, 2.23, 19.11], [0.0, 3.78, 19.59], [5.62, 7.57, 20.39], [1.94, 0.0, 20.43], [1.89, 3.78, 20.46], [5.66, 3.78, 20.4], [3.78, 3.79, 21.35], [3.8, 0.01, 21.89], [5.97, 5.39, 21.68], [1.61, 2.15, 21.8], [5.96, 2.18, 21.69], [1.61, 5.42, 21.79], [0.06, 7.57, 22.27], [3.85, 1.97, 23.18], [3.86, 5.62, 23.19], [7.52, 5.7, 22.98], [7.51, 1.86, 23.0], [0.13, 3.78, 23.42], [4.02, 3.8, 24.87], [1.07, 5.82, 24.83], [5.91, 1.76, 24.34], [1.02, 1.7, 24.87], [5.94, 5.83, 24.32], [3.55, 0.02, 24.91], [6.31, 3.79, 25.25], [1.69, 7.55, 25.47], [5.75, 3.75, 48.63], [3.85, 1.85, 48.41], [3.85, 1.85, 46.58], [3.85, 3.74, 45.89], [5.74, 1.85, 45.89], [5.74, 3.74, 45.21], [5.74, 3.74, 43.37], [3.85, 1.85, 43.22], [5.74, 3.74, 40.73], [3.85, 1.85, 40.58], [3.85, 1.85, 38.74], [3.85, 3.74, 38.04], [5.74, 1.85, 38.04], [5.74, 3.74, 37.35], [5.74, 3.74, 35.51], [3.85, 1.85, 35.36], [5.74, 3.74, 32.86], [3.85, 1.85, 32.72], [3.84, 1.85, 30.88], [3.85, 3.74, 30.29], [5.74, 1.85, 30.24], [5.71, 3.74, 29.54], [5.77, 3.74, 27.7], [3.96, 1.84, 26.92], [1.96, 3.75, 48.63], [0.07, 1.85, 48.41], [0.07, 1.85, 46.58], [0.06, 3.74, 45.89], [1.96, 1.85, 45.89], [1.96, 3.74, 45.21], [1.96, 3.74, 43.37], [0.06, 1.85, 43.22], [1.96, 3.74, 40.73], [0.06, 1.85, 40.58], [0.06, 1.85, 38.74], [0.06, 3.74, 38.04], [1.96, 1.85, 38.04], [1.96, 3.74, 37.35], [1.96, 3.74, 35.51], [0.06, 1.85, 35.36], [1.96, 3.74, 32.86], [0.06, 1.85, 32.72], [0.07, 1.85, 30.88], [0.07, 3.74, 30.19], [1.95, 1.82, 30.17], [2.0, 3.74, 29.5], [1.95, 3.75, 27.72], [0.09, 1.86, 27.58], [5.75, 7.53, 48.63], [3.85, 5.64, 48.41], [3.85, 5.64, 46.58], [3.85, 7.53, 45.89], [5.74, 5.64, 45.89], [5.74, 7.53, 45.21], [5.74, 7.53, 43.37], [3.85, 5.63, 43.22], [5.74, 7.53, 40.73], [3.85, 5.63, 40.58], [3.85, 5.63, 38.74], [3.85, 7.53, 38.04], [5.74, 5.63, 38.04], [5.74, 7.53, 37.35], [5.74, 7.53, 35.51], [3.85, 5.63, 35.36], [5.74, 7.53, 32.86], [3.85, 5.63, 32.72], [3.85, 5.64, 30.88], [3.82, 7.53, 30.23], [5.75, 5.63, 30.23], [5.7, 7.53, 29.5], [5.73, 7.53, 27.71], [3.86, 5.54, 26.95], [1.96, 7.53, 48.63], [0.07, 5.64, 48.41], [0.07, 5.64, 46.58], [0.06, 7.53, 45.89], [1.96, 5.64, 45.89], [1.96, 7.53, 45.21], [1.96, 7.53, 43.37], [0.06, 5.63, 43.22], [1.96, 7.53, 40.73], [0.06, 5.63, 40.58], [0.06, 5.63, 38.74], [0.06, 7.53, 38.04], [1.96, 5.63, 38.04], [1.96, 7.53, 37.35], [1.96, 7.53, 35.51], [0.06, 5.63, 35.36], [1.96, 7.53, 32.86], [0.06, 5.63, 32.72], [0.07, 5.64, 30.88], [0.09, 7.53, 30.1], [1.95, 5.67, 30.17], [2.0, 7.53, 29.46], [1.91, 7.53, 27.52], [0.06, 5.65, 27.62]], "largest_force_eV_per_A": 0.041}, "notes_on_the_results": {"warnings": ["The slab of La₂Sn₂O₇ carries a field, by which its levels are put 1.06 eV lower at the interface than in its middle. The values are less sure for that.", "Alone, the slab of La₂Sn₂O₇ has states deep in its gap, as a face that isn't fully reconstructed does. Its bare levels, the dipole and the work may therefore be far from a real surface's, and so may the line-up where the crystals hardly bond.", "The joined cell has next to no gap in r²SCAN, so the offsets depend on how the states there are filled.", "Alone, the slab of La₂Sn₂O₇ has rearranged, moving an atom of O by 2.8 Å. Its bare levels are that slab's, and the work is measured against it.", "The method joins the film to the table's slab again only where under 0.5 J/m² of work is left, so this joined cell is the search's own, and may not be the lowest. A lower one would have a higher work, and could have another line-up and dipole.", "The comparison with measurements had each search's own bare slabs and joined cell, so it doesn't test a work that is found this way."], "why_null": "Values of bare_ionisation_energy_eV, bare_electron_affinity_eV and interface_dipole_eV that aren't known to be sound are left out."}, "run_times": ["structure search with the learned potential PET-MAD and D3 (173 atoms): 736 s on 16 vCPUs (AMD EPYC).", "r²SCAN+rVV10 potentials and edges of a bulk crystal in our DFT code, 2 runs (8 to 22 atoms): 7 to 14 s each on 16 vCPUs (AMD EPYC).", "HSE06 band edges of a bulk crystal in our DFT code (22 atoms): 20 s on 60 vCPUs (AMD EPYC).", "HSE06 band edges of a bulk crystal in our DFT code (8 atoms): 4 s on 16 vCPUs (AMD EPYC).", "r²SCAN+rVV10 relaxation of a slab in our DFT code, 7 runs (77 to 173 atoms): 57 to 1,223 s each on 16 vCPUs (AMD EPYC, Intel Xeon).", "r²SCAN+rVV10 single point of a slab in our DFT code, 7 runs (77 to 173 atoms): 60 to 412 s each on 16 vCPUs (AMD EPYC, Intel Xeon).", "r²SCAN+rVV10 single point of the table's slab in our DFT code (77 atoms): 131 s on 16 vCPUs (Intel Xeon).", "HSE06 band edges of La₂Sn₂O₇, at listed points and over the zone, in our DFT code (22 atoms): 28 s on 16 vCPUs (AMD EPYC).", "HSE06 band edges of SrTiN₂, at listed points and over the zone, in our DFT code (8 atoms): 11 s on 16 vCPUs (AMD EPYC)."]}